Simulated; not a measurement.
{"series": "Single impacts of an atom at 5 eV on bare amorphous InGaZnO₄, along the normal, aimed at a point 0.1 Å from the highest In atom", "what_changes": "the projectile", "about": "These values are gathered from the members' own records, and the series may have further members that aren't given here. A pair of members is compared in the methods that have both. The methods disagree on it if two put it in opposite orders, each by more than any stated margin, and it's otherwise too close to tell if one is within that margin. Signs are counted likewise. A percentage is null where the mean size is within the margin. Agreement between methods doesn't show that they're right.", "quantities": [{"quantity": "the share of its energy that the projectile takes away, in %", "methods_and_checks": ["Each value is from one trajectory of a neutral atom into a slab at rest, by Born–Oppenheimer dynamics in VASP in the functional that is named. It hasn't been checked against measurements. The periodic cells are small, which can change what leaves and the damage. Such cells were tested against much larger ones with Ar, on a learned potential. Where either cell lost an atom off its top, both lost as many in about 70%. The counts of broken bonds differed by 28% of their mean. Bonds are judged by distance."], "members": [{"member": "H", "note": "In r²SCAN: The H is reflected, and keeps 4.70 eV (93.9% of its energy). Nothing else leaves within 79 fs. No bond is left broken or new.", "r²SCAN": 93.9}, {"member": "O", "note": "In r²SCAN: The O is reflected, and keeps 1.83 eV (36.6% of its energy). Nothing else leaves within 148 fs. No bond is left broken or new.", "r²SCAN": 36.6}, {"member": "F", "note": "In r²SCAN: The F is reflected, and keeps 0.58 eV (11.5% of its energy). Nothing else leaves within 182 fs. No bond is left broken or new. Its own record lists a doubt.", "r²SCAN": 11.5}, {"member": "Cl", "note": "In r²SCAN: The Cl is reflected, and keeps 0.07 eV (1.3% of its energy). Nothing else leaves within 236 fs. No bond is left broken or new.", "r²SCAN": 1.3}]}, {"quantity": "the projectile's greatest depth beneath the host's highest atom, in Å", "methods_and_checks": ["Each value is from one trajectory of a neutral atom into a slab at rest, by Born–Oppenheimer dynamics in VASP in the functional that is named. It hasn't been checked against measurements."], "members": [{"member": "H", "r²SCAN": 0.01}, {"member": "O", "r²SCAN": -0.38}, {"member": "F", "note": "Its own record lists a doubt.", "r²SCAN": -0.35}, {"member": "Cl", "r²SCAN": -0.65}]}, {"quantity": "the greatest kinetic energy of any of the slab's atoms, in eV", "methods_and_checks": ["Each value is from one trajectory of a neutral atom into a slab at rest, by Born–Oppenheimer dynamics in VASP in the functional that is named. It hasn't been checked against measurements."], "members": [{"member": "H", "r²SCAN": 0.17}, {"member": "O", "r²SCAN": 1.78}, {"member": "F", "note": "Its own record lists a doubt.", "r²SCAN": 1.96}, {"member": "Cl", "r²SCAN": 2.08}]}, {"quantity": "the potential energy at the step with the greatest force on the projectile, in eV", "methods_and_checks": ["Single points in VASP on structures from one r²SCAN trajectory for each member, counted from the slab at rest and the projectile far away. All the methods share those structures, and what an impact leaves is partly chance, so their agreement doesn't make a jump between members a trend. No such energy has been checked against a measurement."], "members": [{"member": "H", "r²SCAN": 4.92, "r²SCAN+rVV10": 4.89, "PBEsol": 4.63, "RPBE": 5.11}, {"member": "O", "r²SCAN": 4.0, "r²SCAN+rVV10": 3.93, "PBEsol": 3.27, "RPBE": 4.25}, {"member": "F", "note": "Its own record lists a doubt.", "r²SCAN": 3.51, "r²SCAN+rVV10": 3.44, "PBEsol": 3.11, "RPBE": 4.05}, {"member": "Cl", "r²SCAN": 3.34, "r²SCAN+rVV10": 3.22, "PBEsol": 2.9, "RPBE": 3.89}], "agreement": {"margin": 0.2, "all methods": {"on_each_member's_sign": {"agree": 4, "disagree": 0}, "on_each_pair's_order": {"agree": 4, "disagree": 0, "too_close_to_tell": 2}}, "r²SCAN+rVV10 against r²SCAN": {"on_each_member's_sign": {"agree": 4, "disagree": 0}, "on_each_pair's_order": {"agree": 5, "disagree": 0, "too_close_to_tell": 1}, "mean_difference": -0.0725, "mean_absolute_difference_as_percent_of_the_mean_size": 1.8, "mean_absolute_difference_in_changes_between_members_as_percent_of_their_mean_size": 5.2}, "PBEsol against r²SCAN": {"on_each_member's_sign": {"agree": 4, "disagree": 0}, "on_each_pair's_order": {"agree": 4, "disagree": 0, "too_close_to_tell": 2}, "mean_difference": -0.465, "mean_absolute_difference_as_percent_of_the_mean_size": 11.8, "mean_absolute_difference_in_changes_between_members_as_percent_of_their_mean_size": 26.0}, "RPBE against r²SCAN": {"on_each_member's_sign": {"agree": 4, "disagree": 0}, "on_each_pair's_order": {"agree": 4, "disagree": 0, "too_close_to_tell": 2}, "mean_difference": 0.383, "mean_absolute_difference_as_percent_of_the_mean_size": 9.7, "mean_absolute_difference_in_changes_between_members_as_percent_of_their_mean_size": 26.2}}}]}